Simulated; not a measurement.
{"formula": "Ti5Sb3P", "space_group": "P6_3/mcm", "property": "orbital make-up of the electronic states", "method": {"name": "r²SCAN, with Löwdin's projections of the states", "program": "our DFT code", "known_error": "In our tests on 61 crystals, our DFT code and VASP agreed within 0.05 eV on a centre and 1 point on a share nine times in ten, but another choice of orbitals often changes a share by 10 to 60% of itself, and typically moves a centre by 0.1 eV, or by 0.3 for an early metal's d and 0.7 for a metal's p."}, "notes": ["Our DFT code projects the states on free atoms' orbitals, made orthogonal by Löwdin's method, and our own script averages over energy, so counts and shares are approximate.", "A shell's centre is the mean energy of the middle 80% of its filled states, over all its element's atoms, and its marks are the means around their 10% and 90% points. Its count includes its share of the bonds, so a formally empty shell has one too.", "Energies are from the Fermi level, and states are counted down to −17 eV. A shell may have gaps between its marks, so its centre is a mean and needn't be a level. Weight in a distant band can pull a mark far out, and the centre too.", "Densities of states are of both spins, and are converged to about 5%, except beside narrow peaks and in dips. Those at the Fermi level are averaged over about 0.1 eV, so beside a steep edge they take in its tail.", "The rest of the states lies in shells that aren't named, such as most elements' outer s, or in no orbital, as between the atoms. Most metals' empty p shells aren't projected on, so their neighbours' counts and shares take in part of that weight.", "These states are calculated without spin–orbit coupling, which would split Sb 5p."], "values": {"filled_shells": {"Ti 3d": {"electrons_per_atom": 3.1, "centre_eV": -2.12, "lower_mark_eV": -5.8, "upper_mark_eV": -0.4}, "Sb 5s": {"electrons_per_atom": 1.5, "centre_eV": -10.77, "lower_mark_eV": -12.0, "upper_mark_eV": -7.5}, "Sb 5p": {"electrons_per_atom": 3.7, "centre_eV": -4.24, "lower_mark_eV": -6.6, "upper_mark_eV": -2.2}, "P 3p": {"electrons_per_atom": 3.7, "centre_eV": -4.68, "lower_mark_eV": -7.3, "upper_mark_eV": -2.2}}, "states_at_the_fermi_level_per_eV_per_atom": 0.7, "mean_states_per_eV_per_atom_in_ranges_from_the_fermi_level": {"−1.5 to 0 eV": 0.62, "−0.3 to 0 eV": 0.58, "0 to 0.3 eV": 0.72, "0 to 1.5 eV": 1.05}, "shares_at_the_fermi_level_percent": {"Ti 3d": 87, "Sb 5p": 4, "P 3p": 3, "Sb 5s": 1, "the rest": 6}, "states_at_the_fermi_level_per_eV_per_atom_of_its_element": {"Ti 3d": 1.09, "Sb 5s": 0.011, "Sb 5p": 0.093, "P 3p": 0.16}}, "structure": {"cell": {"a": 8.108, "c": 5.571}, "sites": [["Ti", "4d", "1/3", "2/3", 0], ["Ti", "6g", 0.2521, 0, 0.25], ["Sb", "6g", 0.6008, 0, 0.25], ["P", "2b", 0, 0, 0]], "relaxed_in": "r²SCAN", "starting_structure": "a guess, made by putting other elements into another crystal's structure, and relaxing or resizing it with learned potentials"}, "ground_state": {"method": "r²SCAN", "program": "our DFT code", "energy_above_hull_meV_per_atom": 50, "magnetic_order": "none"}, "notes_on_the_results": {"notes": ["Within 1.5 eV of the Fermi level the density of states, per eV and atom and averaged over about 0.1 eV, is highest (1.52) at the upper end of that range. Within 1.5 eV of the Fermi level it is lowest (0.45) at −0.30 eV."]}, "run_times": {"this_property": ["Our DFT code, r²SCAN single point with density of states (18 atoms, 175 k-points, 1,200-point k-mesh for the density of states): 57 s on 16 vCPUs (Intel Xeon)."]}}